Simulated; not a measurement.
{"material": "Pnma TiSi(001) on P-42₁m BaSe₃(100)", "family": "metals on semiconductors and insulators", "design": {"substrate": "BaSe3", "film": "TiSi", "fit": 1}, "method": "One abrupt interface between two stoichiometric slabs in vacuum, at 0 K, with the film strained to the substrate. Indices are on the axes of each space group's standard setting. Each crystal was relaxed beforehand in r²SCAN+rVV10 in VASP. The learned potential PET-MAD ranked its faces and endings, and with D3 chose the arrangement, and but for magnetic metals and some other magnets set the film's thinning and inner displacements and each slab's far face, which DFT holds as they are. r²SCAN+rVV10 in our DFT code (PAW, 480 eV, dipole correction) relaxed up to 6 Å on each side of the interface, and the same atoms of each slab alone, for up to three pairs of endings. The values are those of the pair with the highest work of separation less the cost of its two cuts, which is the potential's less what the bare slabs gain in DFT. Band edges are those of the unstrained bulk crystals in HSE06, plus any spin–orbit shift from r²SCAN in VASP, lined up by the atoms' potentials in each slab's middle, and followed to the interface along any field there.", "check_against_measurements": {"summary": "The barriers were compared with published measurements on 249 pairs, whatever face was measured and with a pair's two barriers related by its measured gap, and were 0.45 eV off for electrons and 0.53 for holes (root mean square), with the largest misses on wide gaps. Their differences between two substrates under one metal beat predicting none, though for electrons only narrowly without the gaps of over 5 eV, but those between two metals on one substrate didn't: they were 0.44 eV off against 0.38, though 70% of those measured at 0.2 eV or more had the right sign. The works were compared with those of 62 pairs, mostly from liquid drops on ceramics or glass and then raised by 28% (the median by which the solid metals' calculated surface energies exceed their liquids' measured surface tensions), and were 0.76 J/m² too high on average, most of all on nitrides, SiC and diamond, and their differences were worse than predicting none (1.04 against 0.54 J/m²). The dipole is unchecked. Where two metals' barriers were calculated to differ by 0.65 eV or more, the measured difference was typically a third of that, so a ranking of metals is the calculation's, and may not hold in real contacts. The 25 electron barriers that were calculated at 0.6 eV or less, with 1.5 eV or more for holes, were 0.5 eV too low on average. About a fifth of the library was added after this comparison: most of its magnets, ordered alloys and semimetals, every crystal of over 24 atoms, and those with Pr, Nd or a noble gas. Eleven electron barriers with those metals, seven of them Cr's, were then 0.77 eV off, or 0.43 without Cr on BN, which was 2.2 eV too low. Three more were stopped unfinished.", "properties": {"electron barrier": {"bar": "missed, with an error in a change of substrate of 0.63 eV, against a bar of 0.40 and 1.31 for predicting no change", "least_change_taken_as_resolved": "0.65 eV"}, "hole barrier": {"bar": "missed, with an error in a change of substrate of 0.80 eV, against a bar of 0.40 and 1.71 for predicting no change", "least_change_taken_as_resolved": "0.8 eV"}}, "failed": {"a barrier's change between two metals on one substrate": "an error of 0.44 eV, against a bar of 0.40 and 0.38 for predicting no change", "work of separation": "an error in a change of 1.04 J/m², against a bar of 0.45 and 0.54 for predicting no change"}}, "known_limit": "Against measurements of liquid metals on crystals with a gap, this method's works of separation did worse than predicting no change. They are those of ideal, clean faces, and can be many times the measured ones, above all on diamond, SiC and nitrides.", "warnings": ["Nothing tests how far the two crystals would react in time, or whether this interface could be grown. Other faces, endings or oxygen contents can give very different values."], "caution": "Some of these results are doubtful; see the notes after them.", "substrate": {"formula": "BaSe3", "space_group": "P-42_1m", "lattice_lengths_A": [7.308, 7.308, 4.229], "face": "(100)", "cells_in_the_ending": 1, "outer_planes_before_relaxing": "Se, BaSe at 1.4 Å, Se at 2.8 Å", "on_the_relaxed_bare_face": "each element's outermost atom lies at a depth of 0.0 Å for Se and 1.7 Å for Ba", "hse06_gap_eV": 1.86, "r2scan_rvv10_gap_without_spin_orbit_coupling_eV": 1.33, "spin_orbit_coupling_included": true, "bare_ionisation_energy_eV": 5.93, "bare_electron_affinity_eV": 4.07}, "film": {"formula": "TiSi", "space_group": "Pnma", "lattice_lengths_A": [6.5, 3.627, 4.988], "face": "(001)", "cells_in_the_ending": 1, "outer_planes_before_relaxing": "TiSi, TiSi at 1.2 Å, TiSi at 2.5 Å", "on_the_relaxed_bare_face": "each element's outermost atom lies at a depth of 0.0 Å for Si and 0.1 Å for Ti", "note": "The lattice lengths are the unstrained crystal's, and the bare levels the strained film's.", "bare_work_function_eV": 3.98}, "fit": "4 cells of TiSi(001) on 3 of BaSe₃(100), with [010] along [010], in 92.7 Å² and 164 atoms; the film is strained by +0.7% and −2.4% in the plane and +0.4% along its normal", "values": {"electron_barrier_eV": 0.68, "hole_barrier_eV": 1.18, "work_of_separation_J_per_m2": 1.76, "shortest_distance_across_A": 2.32, "interface_dipole_eV": -0.77}, "standard_errors": {}, "definitions": {"electron_barrier_eV": "The substrate's conduction edge less the Fermi level.", "hole_barrier_eV": "The Fermi level less the substrate's valence edge.", "work_of_separation_J_per_m2": "The energy to part the interface into two relaxed slabs, with the film still strained.", "shortest_distance_across_A": "The shortest distance between an atom of the substrate and one of the film.", "interface_dipole_eV": "How far joining raises the film's levels against the substrate's, from where a common vacuum level puts them."}, "search": ["the learned potential PET-MAD, with D3's dispersion, relaxed 32 placings, and has a work of separation of 1.88 J/m² for this one", "BaSe₃ ends, before relaxing and in one cell of its face, in Se, BaSe at 1.4 Å, Se at 2.8 Å", "TiSi ends, before relaxing and in one cell of its face, in TiSi, TiSi at 1.2 Å, TiSi at 2.5 Å"], "other_endings": [], "bonding": "shortest distance across 2.32 Å (Si–Se, the film's atom first); contacts within 1.17 times their covalent radii and 0.7 Å of both atoms' shortest: Si–Se 4.3 per nm² at 2.32–2.61 Å, Ti–Se 10.8 per nm² at 2.48–2.74 Å", "structure": {"cell_A": [[0.0, 7.308, 0.0], [-12.686, 0.0, 0.0], [0.0, 0.0, 51.2]], "symbols": "Se Ba Se Se Se Ba Se Se Se Ba Se Se Se Ba Se Se Se Ba Se Se Se Ba Se Se Se Ba Se Se Se Ba Se Se Se Ba Se Se Se Ba Se Se Se Ba Se Se Se Ba Se Se Se Ba Se Se Se Ba Se Se Se Ba Se Se Se Ba Se Se Se Ba Se Se Se Ba Se Se Se Ba Se Se Se Ba Se Se Se Ba Se Se Ti Si Si Ti Ti Si Si Ti Ti Si Si Ti Ti Si Si Ti Ti Si Si Ti Ti Si Si Ti Ti Si Si Ti Ti Si Si Ti Ti Si Si Ti Ti Si Si Ti Ti Si Si Ti Ti Si Si Ti Ti Si Si Ti Ti Si Si Ti Ti Si Si Ti Ti Si Si Ti Ti Si Si Ti Ti Si Si Ti Ti Si Si Ti Ti Si Si Ti", "substrate_atoms": 84, "positions_from_the_learned_potential_A": [[-6.35, 2.01, 6.56], [-8.43, 0.09, 8.26], [-7.68, 3.45, 7.86], [-6.38, 4.96, 9.25], [-6.28, 1.46, 10.34], [-8.44, 3.71, 11.65], [-4.96, 0.04, 11.73], [-6.28, 5.91, 13.08], [-6.4, 2.26, 13.94], [-8.46, 0.0, 15.34], [-7.73, 3.65, 15.34], [-6.4, 5.05, 16.73], [-6.28, 1.4, 17.59], [-8.46, 3.65, 18.99], [-4.95, 0.0, 18.99], [-6.28, 5.91, 20.39], [-6.4, 2.26, 21.25], [-8.46, 0.0, 22.64], [-7.73, 3.65, 22.64], [-6.4, 5.05, 24.04], [-6.28, 1.4, 24.9], [-8.52, 3.68, 26.18], [-4.95, 7.28, 26.23], [-6.17, 5.79, 27.68], [-6.66, 2.42, 28.46], [-8.38, 7.24, 29.57], [-8.44, 3.39, 29.75], [-6.17, 1.32, 31.8], [-2.12, 2.01, 6.56], [-4.21, 0.09, 8.26], [-3.45, 3.45, 7.86], [-2.15, 4.96, 9.25], [-2.06, 1.46, 10.34], [-4.21, 3.71, 11.65], [-0.73, 0.04, 11.73], [-2.06, 5.91, 13.08], [-2.17, 2.26, 13.94], [-4.23, 0.0, 15.34], [-3.5, 3.65, 15.34], [-2.17, 5.05, 16.73], [-2.06, 1.4, 17.59], [-4.23, 3.65, 18.99], [-0.72, 0.0, 18.99], [-2.06, 5.91, 20.39], [-2.17, 2.26, 21.25], [-4.23, 0.0, 22.64], [-3.5, 3.65, 22.64], [-2.17, 5.05, 24.04], [-2.06, 1.4, 24.9], [-4.14, 3.61, 26.32], [-0.71, 0.0, 26.29], [-1.91, 5.87, 27.83], [-2.16, 2.67, 28.8], [-4.15, 0.4, 29.43], [-6.23, 4.91, 31.71], [-3.2, 6.58, 32.25], [-10.58, 2.01, 6.56], [-12.66, 0.09, 8.26], [-11.91, 3.45, 7.86], [-10.61, 4.96, 9.25], [-10.51, 1.46, 10.34], [-12.67, 3.71, 11.65], [-9.19, 0.04, 11.73], [-10.51, 5.91, 13.08], [-10.63, 2.26, 13.94], [0.0, 0.0, 15.34], [-11.96, 3.65, 15.34], [-10.63, 5.05, 16.73], [-10.51, 1.4, 17.59], [0.0, 3.65, 18.99], [-9.18, 0.0, 18.99], [-10.51, 5.91, 20.39], [-10.63, 2.26, 21.25], [0.0, 0.0, 22.64], [-11.96, 3.65, 22.64], [-10.63, 5.05, 24.04], [-10.51, 1.4, 24.9], [-0.07, 3.6, 26.35], [-9.28, 7.19, 26.25], [-10.65, 5.91, 27.73], [-10.42, 2.5, 28.79], [-0.08, 0.51, 29.87], [-12.66, 4.84, 31.73], [-10.1, 7.15, 32.18], [-2.66, 3.12, 44.54], [-4.33, 4.95, 44.64], [-1.07, 4.95, 43.69], [-11.97, 3.12, 43.47], [-3.42, 4.94, 42.18], [-1.64, 3.12, 42.14], [-11.17, 3.12, 41.06], [-0.26, 4.95, 41.01], [-2.48, 3.12, 39.72], [-4.26, 4.94, 39.65], [-1.09, 4.94, 38.58], [-12.0, 3.12, 38.53], [-3.42, 4.94, 37.24], [-1.65, 3.12, 37.19], [-11.2, 3.12, 36.14], [-0.29, 4.95, 35.98], [-2.41, 3.0, 34.81], [-4.15, 4.87, 34.65], [-1.48, 4.91, 33.52], [-12.18, 3.2, 33.63], [-9.0, 3.12, 44.54], [-10.67, 4.95, 44.64], [-7.41, 4.95, 43.69], [-5.62, 3.12, 43.47], [-9.77, 4.94, 42.18], [-7.98, 3.12, 42.14], [-4.83, 3.12, 41.06], [-6.6, 4.95, 41.01], [-8.82, 3.12, 39.72], [-10.6, 4.94, 39.65], [-7.43, 4.94, 38.58], [-5.66, 3.12, 38.52], [-9.78, 4.95, 37.22], [-7.99, 3.12, 37.17], [-4.81, 3.12, 36.13], [-6.58, 4.94, 36.0], [-8.82, 3.12, 34.8], [-10.6, 4.89, 34.67], [-7.61, 4.96, 33.57], [-5.77, 3.15, 33.61], [-2.66, 6.77, 44.54], [-4.33, 1.29, 44.64], [-1.07, 1.29, 43.69], [-11.97, 6.77, 43.47], [-3.42, 1.29, 42.18], [-1.64, 6.77, 42.14], [-11.17, 6.77, 41.06], [-0.26, 1.29, 41.01], [-2.48, 6.78, 39.72], [-4.26, 1.29, 39.65], [-1.09, 1.29, 38.58], [-12.0, 6.77, 38.51], [-3.43, 1.28, 37.23], [-1.66, 6.77, 37.16], [-11.17, 6.78, 36.07], [-0.27, 1.29, 36.06], [-2.47, 6.87, 34.73], [-4.25, 1.33, 34.65], [-1.04, 1.26, 33.54], [-12.06, 6.63, 33.59], [-9.0, 6.77, 44.54], [-10.67, 1.29, 44.64], [-7.41, 1.29, 43.69], [-5.62, 6.77, 43.47], [-9.77, 1.29, 42.18], [-7.98, 6.77, 42.14], [-4.83, 6.77, 41.06], [-6.6, 1.29, 41.01], [-8.82, 6.78, 39.72], [-10.6, 1.29, 39.65], [-7.43, 1.29, 38.58], [-5.65, 6.77, 38.5], [-9.78, 1.3, 37.22], [-8.0, 6.77, 37.11], [-4.79, 6.75, 36.06], [-6.57, 1.29, 36.04], [-8.9, 6.79, 34.64], [-10.66, 1.36, 34.61], [-7.56, 1.3, 33.65], [-5.57, 6.71, 33.51]], "relaxed_positions_A": [[-6.35, 2.01, 6.56], [-8.43, 0.09, 8.26], [-7.68, 3.45, 7.86], [-6.38, 4.96, 9.25], [-6.28, 1.46, 10.34], [-8.44, 3.71, 11.65], [-4.96, 0.04, 11.73], [-6.28, 5.91, 13.08], [-6.4, 2.26, 13.94], [-8.46, 0.0, 15.34], [-7.73, 3.65, 15.34], [-6.4, 5.05, 16.73], [-6.28, 1.4, 17.59], [-8.46, 3.65, 18.99], [-4.95, 0.0, 18.99], [-6.28, 5.91, 20.39], [-6.4, 2.26, 21.25], [-8.46, 0.0, 22.64], [-7.73, 3.65, 22.64], [-6.4, 5.05, 24.04], [-6.28, 1.4, 24.9], [-8.51, 3.68, 26.18], [-4.91, 7.31, 26.23], [-6.15, 5.83, 27.66], [-6.64, 2.44, 28.46], [-8.36, 7.27, 29.57], [-8.41, 3.42, 29.75], [-6.16, 1.33, 31.79], [-2.12, 2.01, 6.56], [-4.21, 0.09, 8.26], [-3.45, 3.45, 7.86], [-2.15, 4.96, 9.25], [-2.06, 1.46, 10.34], [-4.21, 3.71, 11.65], [-0.73, 0.04, 11.73], [-2.06, 5.91, 13.08], [-2.17, 2.26, 13.94], [-4.23, 0.0, 15.34], [-3.5, 3.65, 15.34], [-2.17, 5.05, 16.73], [-2.06, 1.4, 17.59], [-4.23, 3.65, 18.99], [-0.72, 0.0, 18.99], [-2.06, 5.91, 20.39], [-2.17, 2.26, 21.25], [-4.23, 0.0, 22.64], [-3.5, 3.65, 22.64], [-2.17, 5.05, 24.04], [-2.06, 1.4, 24.9], [-4.13, 3.62, 26.33], [-0.69, 0.02, 26.28], [-1.9, 5.88, 27.8], [-2.14, 2.65, 28.77], [-4.14, 0.42, 29.47], [-6.26, 4.91, 31.67], [-3.18, 6.49, 32.26], [-10.58, 2.01, 6.56], [-12.66, 0.09, 8.26], [-11.91, 3.45, 7.86], [-10.61, 4.96, 9.25], [-10.51, 1.46, 10.34], [-12.67, 3.71, 11.65], [-9.19, 0.04, 11.73], [-10.51, 5.91, 13.08], [-10.63, 2.26, 13.94], [0.0, 0.0, 15.34], [-11.96, 3.65, 15.34], [-10.63, 5.05, 16.73], [-10.51, 1.4, 17.59], [0.0, 3.65, 18.99], [-9.18, 0.0, 18.99], [-10.51, 5.91, 20.39], [-10.63, 2.26, 21.25], [0.0, 0.0, 22.64], [-11.96, 3.65, 22.64], [-10.63, 5.05, 24.04], [-10.51, 1.4, 24.9], [-0.05, 3.59, 26.36], [-9.26, 7.21, 26.24], [-10.64, 5.93, 27.7], [-10.37, 2.49, 28.74], [-0.05, 0.52, 29.87], [-12.66, 4.85, 31.69], [-10.05, 7.03, 32.16], [-2.67, 3.13, 44.59], [-4.34, 4.96, 44.69], [-1.08, 4.96, 43.74], [-11.98, 3.13, 43.52], [-3.44, 4.96, 42.22], [-1.66, 3.13, 42.19], [-11.18, 3.13, 41.1], [-0.27, 4.96, 41.06], [-2.49, 3.13, 39.76], [-4.27, 4.95, 39.69], [-1.1, 4.95, 38.62], [-12.01, 3.13, 38.56], [-3.45, 4.95, 37.25], [-1.66, 3.13, 37.21], [-11.22, 3.13, 36.14], [-0.32, 4.97, 35.98], [-2.43, 3.02, 34.83], [-4.19, 4.87, 34.65], [-1.49, 4.91, 33.46], [-12.2, 3.21, 33.62], [-9.02, 3.13, 44.59], [-10.69, 4.96, 44.69], [-7.42, 4.96, 43.74], [-5.64, 3.13, 43.52], [-9.78, 4.96, 42.22], [-8.0, 3.13, 42.19], [-4.84, 3.13, 41.1], [-6.62, 4.96, 41.06], [-8.84, 3.13, 39.76], [-10.62, 4.95, 39.69], [-7.45, 4.95, 38.62], [-5.66, 3.13, 38.55], [-9.81, 4.95, 37.25], [-8.0, 3.13, 37.2], [-4.83, 3.13, 36.13], [-6.6, 4.95, 36.02], [-8.83, 3.12, 34.82], [-10.63, 4.89, 34.69], [-7.62, 4.97, 33.57], [-5.81, 3.17, 33.59], [-2.67, 6.79, 44.59], [-4.34, 1.31, 44.69], [-1.08, 1.31, 43.74], [-11.98, 6.78, 43.52], [-3.44, 1.3, 42.22], [-1.66, 6.78, 42.19], [-11.18, 6.78, 41.1], [-0.27, 1.3, 41.06], [-2.49, 6.79, 39.76], [-4.27, 1.3, 39.69], [-1.1, 1.3, 38.62], [-12.0, 6.78, 38.54], [-3.46, 1.3, 37.25], [-1.68, 6.78, 37.17], [-11.18, 6.79, 36.07], [-0.28, 1.31, 36.06], [-2.49, 6.88, 34.73], [-4.28, 1.34, 34.67], [-1.07, 1.28, 33.52], [-12.06, 6.64, 33.57], [-9.02, 6.79, 44.59], [-10.69, 1.31, 44.69], [-7.42, 1.31, 43.74], [-5.64, 6.78, 43.52], [-9.78, 1.3, 42.22], [-8.0, 6.78, 42.19], [-4.84, 6.78, 41.1], [-6.62, 1.3, 41.06], [-8.84, 6.79, 39.76], [-10.62, 1.3, 39.69], [-7.45, 1.3, 38.62], [-5.66, 6.78, 38.53], [-9.8, 1.32, 37.23], [-8.03, 6.78, 37.13], [-4.81, 6.76, 36.07], [-6.59, 1.3, 36.06], [-8.92, 6.81, 34.65], [-10.67, 1.38, 34.6], [-7.56, 1.3, 33.64], [-5.58, 6.7, 33.5]], "largest_force_eV_per_A": 0.039}, "notes_on_the_results": {"warnings": ["The joined cell has rearranged, moving an atom of Se in BaSe₃ by 3.6 Å, and another search could end elsewhere.", "The crystals have begun to react or mix, and the values include that. These atoms have lost at least half of their shortest bonds to their own crystal, and are bonded to the other: 3 Se of BaSe₃ (from Se to Si) and 2 Se of BaSe₃ (from Se to Ti)."]}, "run_times": ["structure search with the learned potential PET-MAD and D3 (164 atoms): 231 s on 16 vCPUs (AMD EPYC).", "r²SCAN+rVV10 potentials and edges of a bulk crystal in our DFT code (8 atoms): 6 s on 16 vCPUs (AMD EPYC).", "HSE06 band edges of a bulk crystal in our DFT code (8 atoms): 23 s on 16 vCPUs (AMD EPYC).", "r²SCAN+rVV10 relaxation of a slab in our DFT code, 3 runs (80 to 164 atoms): 84 to 908 s each on 16 vCPUs (Intel Xeon).", "r²SCAN+rVV10 single point of a slab in our DFT code (164 atoms): 738 s on 60 vCPUs (Intel Xeon).", "r²SCAN+rVV10 single point of a slab in our DFT code, 2 runs (80 to 84 atoms): 84 to 240 s each on 16 vCPUs (Intel Xeon)."]}